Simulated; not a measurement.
{"formula": "BaAuCmSe3", "space_group": "Cmcm", "property": "altermagnetism and spin splitting", "method": {"name": "r²SCAN+rVV10", "program": "dft", "known_error": "Its classing of a given order agreed with a second analysis for all 137 antiferromagnets in our tests, so it is as sure as the calculated order and structure."}, "notes": ["These values belong to the calculated collinear order, which may well not be the real one, and another order would have others.", "The values leave out spin–orbit coupling.", "The remaining notes are on the crystal's structure and ground state.", "Nearly all the compounds of Cm from which the hull is built are copies of like elements' compounds, so a missing competing phase is likelier than usual.", "The gap in r²SCAN+rVV10 is typically 20 to 30% too narrow, by our tests.", "r²SCAN+rVV10 can choose the wrong magnetic order, or give one to a crystal that really has none."], "values": {"is_altermagnet": false, "largest_spin_moment_within_a_sphere_μB": 6.74, "best_other_order_less_best_altermagnet_meV_per_magnetic_atom": -0.7}, "structure": {"cell": {"a": 4.255, "b": 14.132, "c": 10.777}, "sites": [["Ba", "4c", 0, 0.2486, 0.25], ["Au", "4c", 0, 0.5353, 0.25], ["Cm", "4a", 0, 0, 0], ["Se", "4c", 0, 0.9203, 0.25], ["Se", "8f", 0, 0.3597, 0.5525]], "relaxed_in": "r²SCAN+rVV10", "starting_structure": "a guess, made by putting other elements into another crystal's structure, with its cell estimated from like compounds, by learned potentials and a fit to DFT's volumes"}, "ground_state": {"method": "r²SCAN+rVV10", "program": "dft", "energy_above_hull_meV_per_atom": 0, "magnetic_order": "antiferromagnetic"}, "notes_on_the_results": {"notes": ["In the calculated order, spins are opposed in all of the Cm–Cm pairs at 4.26 Å and in all at 5.39 Å. The real crystal's pattern can be another.", "It isn't an altermagnet, since a translation takes one spin's atoms to the other's, which makes the two spins' bands the same at every k-point. Of the orders that were searched, the best altermagnet lies 0.7 meV per Cm higher. That compares the best order of each sort on the structure and k-points of the search's rougher runs, and so leaves out what each gains by relaxing."]}}